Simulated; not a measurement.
{"series": "Adsorption of CCTBA on the Cl-ended (100) faces of Si and Ge", "what_changes": "the share of Ge", "about": "These values are gathered from the members' own records, and the series may have further members that aren't given here. A pair of members is compared in the methods that have both. The methods disagree on it if two put it in opposite orders, each by more than any stated margin, and it's otherwise too close to tell if one is within that margin. Signs are counted likewise. A percentage is null where the mean size is within the margin. Agreement between methods doesn't show that they're right.", "quantities": [{"quantity": "adsorption energy, in eV", "methods_and_checks": ["Plane-wave PAW DFT, with one adsorbate in a periodic slab's cell. A learned potential proposed the poses, r²SCAN+rVV10 relaxed the best, and the other functionals took its lowest structure, which they relaxed again on metals and left as it was elsewhere, so another form may be lower in them. Each value is for the lowest structure found in which the adsorbate stays whole, counted from the clean slab and the free adsorbate, and is negative for binding. A member that reacted in every start, or in effect in its lowest structure, is missing. Reactions weren't searched for and no barrier was calculated, so a member with no remark on a lower product may be only metastable too. Members can also differ in their cell, as each one's coverage shows, and unlike surfaces in their slab's thickness and in how fully they're ended."], "members": [{"member": "Si(100)-(2×1), with one Cl on each dimer atom", "note": "0.4 per nm²; no bond to the surface; its class is unchecked against measurements", "r²SCAN+rVV10": -0.64, "rev-vdW-DF2": -0.55, "RPBE-D3": -0.56, "HSE06-D3": -0.67, "ωB97M-V": -0.72}, {"member": "Si₀.₅Ge₀.₅(100)-(2×1), with one Cl on each dimer atom", "note": "0.4 per nm²; no bond to the surface; its class is unchecked against measurements", "r²SCAN+rVV10": -0.63, "rev-vdW-DF2": -0.54, "RPBE-D3": -0.55, "HSE06-D3": -0.67}, {"member": "Ge(100)-(2×1), with one Cl on each dimer atom", "note": "0.8 per nm²; no bond to the surface; its class is unchecked against measurements", "r²SCAN+rVV10": -0.64, "rev-vdW-DF2": -0.54, "RPBE-D3": -0.57, "HSE06-D3": -0.67, "ωB97M-V": -0.7}], "agreement": {"margin": 0.05, "all methods": {"on_each_member's_sign": {"agree": 3, "disagree": 0}, "on_each_pair's_order": {"agree": 0, "disagree": 0, "too_close_to_tell": 3}}, "rev-vdW-DF2 against r²SCAN+rVV10": {"on_each_member's_sign": {"agree": 3, "disagree": 0}, "on_each_pair's_order": {"agree": 0, "disagree": 0, "too_close_to_tell": 3}, "mean_difference": 0.0933, "mean_absolute_difference_as_percent_of_the_mean_size": 14.7, "mean_absolute_difference_in_changes_between_members_as_percent_of_their_mean_size": null}, "RPBE-D3 against r²SCAN+rVV10": {"on_each_member's_sign": {"agree": 3, "disagree": 0}, "on_each_pair's_order": {"agree": 0, "disagree": 0, "too_close_to_tell": 3}, "mean_difference": 0.0767, "mean_absolute_difference_as_percent_of_the_mean_size": 12.0, "mean_absolute_difference_in_changes_between_members_as_percent_of_their_mean_size": null}, "HSE06-D3 against r²SCAN+rVV10": {"on_each_member's_sign": {"agree": 3, "disagree": 0}, "on_each_pair's_order": {"agree": 0, "disagree": 0, "too_close_to_tell": 3}, "mean_difference": -0.0333, "mean_absolute_difference_as_percent_of_the_mean_size": 5.2, "mean_absolute_difference_in_changes_between_members_as_percent_of_their_mean_size": null}, "ωB97M-V against r²SCAN+rVV10": {"on_each_member's_sign": {"agree": 2, "disagree": 0}, "on_each_pair's_order": {"agree": 0, "disagree": 0, "too_close_to_tell": 1}, "mean_difference": -0.07, "mean_absolute_difference_as_percent_of_the_mean_size": 10.9, "mean_absolute_difference_in_changes_between_members_as_percent_of_their_mean_size": null}}}]}